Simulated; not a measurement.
{"film": "amorphous In₂O₃", "defect": "one H in an oxygen vacancy", "series": "Single H atoms in oxygen vacancies in amorphous In₂O₃, from site to site", "method": "Plane-wave PAW DFT in our DFT code, at the one k-point (¼, ¼, ¼) and at the film's own fixed lattice. r²SCAN found the structures, with the middle of a smooth cutoff at 330 eV in the searches and then at 540 eV. HSE06, DD-PBE0 and HISS are single points at those structures, at 510 eV. DD-PBE0 has 1/ε∞ = 0.243 of exact exchange, by the film's calculated ε∞, and HISS is a double range-separated hybrid. An even number of electrons was relaxed without spin, and then tested for a lower magnetic state in r²SCAN, but in the hybrids only at saddles with a narrow gap. \"HSE06, relaxed\" is no single point, but has each structure converged again in HSE06. At each charge DFT relaxed starting structures about the site, and for a full shell that stayed there a learned potential proposed more. The lowest form at the site was taken, which needn't be the lowest in the cell. Where hops were searched, it then settled, step by step, into any lower minimum that it reaches with its electrons kept, either over less than 0.2 eV or, if that minimum is no hop away, by a way no higher than its lowest hop. Values are for the settled form unless they say otherwise. Only forms with the H on metal were searched, and a hydroxyl beside trapped electrons may lie lower. Further electrons count as the defect's if a metal within 4.2 Å of the H has a good share of them, so their trap may be a new bond beside it. Some starts at −1 moved metals or an O by 1 to 3 Å to make room for one, and how fast such a form arises is unknown. The learned potential followed up only the first round of those starts, and only where that gave a new or lower form. A hop moves an O or H by over 1.5 Å to another site, or changes what an H is bonded to. It keeps any trapped electrons at every minimum and saddle on its way, and in r²SCAN has a barrier back of at least 0.15 eV. Its barrier is r²SCAN's highest saddle over the start, with no zero-point energy or correction for images. Where it has several, those within 0.1 eV of that one were tested too, and some lower ones, as where its prefactor is large. Its rate adds the waiting time over any of them that lengthens the wait by a quarter or more in some method. An untested one may still be the slowest. A rate is along that one way, and counts no time in any minimum but the start. A hop's end may fall further. A single hop may be undone, so these aren't the activation energies of diffusion. Climbing-image nudged elastic bands (NEBs) ran towards the likeliest neighbouring minima. A saddle was sought at each hump, and any that converged was relaxed down both sides, until saddles, or NEBs with no hump, joined the two ends, or a few rounds had run. The lowest hops found are given, with each sort of end in turn. Rates are from harmonic transition-state theory with quantum modes and no thermal expansion, times Skodje and Truhlar's tunnelling factor for a parabolic barrier. A prefactor is one saddle's rate divided by exp(−barrier/kT), so it includes the zero-point energy, which the barrier leaves out. Every method's rate has r²SCAN's prefactor, in which any other mode within 15 cm⁻¹ of zero counts as 15. The modes are the whole cell's, at the lower cutoff. Structures and charges are r²SCAN's. In, Ga and Zn count as bonded to O within 2.65, 2.35 and 2.5 Å, and to H within 2.45, 2.2 and 2.25. A bond to O is broken or made if it passes that by 0.15 Å on both sides. Coordinates are in Å from the O, the vacant site, the H or the middle of two H.", "film's_making": "The film is modelled by 7 cubic, periodic and stoichiometric cells of 180 atoms, with no surface and no hydrogen of their own. A learned potential cooled each from a melt, at 30 K/ps from 1,900 to 700 K, at no pressure. Most compositions were cooled more slowly, but those like this one then tend to crystallise. 5 more of this film's cells were dropped for beginning to crystallise. r²SCAN relaxed the cells to zero pressure, though a cube keeps a shear stress of about 1 GPa, and aged them: it put a vacancy (neutral, and +2) or a proton at each O, or a hydride beside each metal atom, relaxed, undid that and relaxed again, and kept any form that was over 0.04 eV lower with no O–O or metal–metal bond. A wider search can still find lower ones. A sputtered or ALD film isn't made so, and its structure may differ.", "known_errors": "At 34 sites r²SCAN's search was repeated with twice the effort and another seed. Of their 50 lowest barriers, 37 stayed within 0.05 eV. The rest moved by a median of 24%, and three several-fold, mostly as the defect began in another form. At the full cutoff and with opposite finite differences, 12 hops' r²SCAN prefactors moved by 0.08 of a decade (root mean square; 20%), but the harmonic approximation itself wasn't tested. Converged again in cells eight times as large, in r²SCAN at the lower cutoff, 61 barriers moved by 0.10 eV (root mean square; 12% of their mean), and most where the defect rearranges the film widely. Nine more had saddles whose filled level lay over r²SCAN's conduction edge or within 0.3 eV of it, and at least four of those ionised. Even with their electrons kept at the defect, the nine fell by 25% on average (17% in HSE06 at those structures), and two by over 75%. At the same structures, 31 r²SCAN barriers differed in VASP by 0.05 eV (root mean square; 6%). Against the RPA at the same structures, 36 barriers of defects with H were on average 12% lower in r²SCAN, and 7 to 8% in HSE06 and DD-PBE0, while HISS's scattered by 12%. For 24 of bare vacancies, the root mean square difference was 5% in HSE06 and DD-PBE0, 10% in r²SCAN and 14% in HISS.", "lab_check": "We found no measured barrier or rate that is known to be this defect's, so these values are unchecked. Models of films' anneals and transistors' drift that were built on like calculations have missed their tests against measurements.", "cell": {"atoms": "In72 O108", "side_Å": 13.55, "film's_density_g/cm³": 6.77}, "site": "cell 2, site 110 (In3), an O that was chosen at random, apart from its cell's others", "charges": [{"charge": "+1", "start": {"vacant_O_site_in_the_perfect_film": {"its_metals_(and_how_many_O_each_has)": "In at 2.03 Å (6 O), In at 2.05 Å (5 O), In at 2.07 Å (5 O)", "Bader_charge_e": -1.29, "electron's_potential_energy_over_the_mean_at_O_eV": 0.04}, "hydrogen_is": "H on metal", "hydrogen": [{"nearest_O_Å": 2.798, "its_metals": "In at 1.89 Å (4 O), In at 1.91 Å (5 O)", "Bader_charge_e": -0.43}]}, "search": "36 relaxations at neighbouring places, 24 NEBs and 36 saddles", "hops": [{"hop": "from H on metal to a hydroxyl", "saddles_on_the_way": 1, "H_moves_Å": [2.37], "film's_change": {"furthest_move": "In by 0.40 Å", "bonds_broken": "1 In–O"}, "saddle": {"its_unstable_mode_moves_most": "H", "hydrogen": [{"nearest_O_Å": 1.557, "its_metals": "In at 1.92 Å (3 O)", "Bader_charge_e": 0.0}], "atoms_within_3.5_Å_of_the_moving_H_xyz": "H 0.00 0.00 0.00; O 0.04 -1.51 0.40; In -0.60 1.44 -1.11; In -2.07 -1.34 0.82; O -2.08 -1.17 -1.41; O 1.15 -0.08 2.66; In 0.75 1.96 2.10; In -0.44 -2.62 -1.35; In 1.46 -2.05 1.88; O 0.98 -1.78 -2.56; O 2.99 0.41 -1.48; O 0.46 1.49 -3.04; O -1.82 -0.80 2.80; O -3.31 0.50 0.80", "imaginary_wavenumber_cm⁻¹": 986}, "end": {"hydrogen_is": "a hydroxyl", "hydrogen": [{"nearest_O_Å": 0.971, "next_O_Å": 2.71, "between_those_O_Å": 2.83, "nearest_O's_metals": "In at 2.20 Å (6 O), In at 2.21 Å (5 O), In at 2.29 Å (5 O)", "Bader_charge_e": 0.56}], "trapped_electrons": {"of_the_highest_filled_level": "In with 4 O has 21% (and gains 0.68 e), In with 5 O has 14% (and gains 0.45 e)", "closest_of_those_metals": "In–In at 3.08 Å, against 3.85 in the perfect film"}}, "end_over_the_start_eV": {"r²SCAN": -0.56, "HSE06": -0.65, "DD-PBE0": -0.65, "HISS": -0.54, "HSE06, relaxed": -0.65}, "barrier_eV": {"r²SCAN": 0.87, "HSE06": 0.93, "DD-PBE0": 0.93, "HISS": 1.12, "HSE06, relaxed": 0.94}, "barrier's_range_across_methods": {"eV": 0.25, "percent_of_their_mean": 26}, "zero-point_change_eV": -0.07, "rates": {"100 °C": {"prefactor_THz": 66.0, "log10_of_the_rate_per_second": {"r²SCAN": 2.1, "HSE06": 1.3, "DD-PBE0": 1.3, "HISS": -1.3, "HSE06, relaxed": 1.1}, "range_in_decades": 3.4, "H's_rate_over_D's": 2.6}, "250 °C": {"prefactor_THz": 31.0, "log10_of_the_rate_per_second": {"r²SCAN": 5.1, "HSE06": 4.5, "DD-PBE0": 4.5, "HISS": 2.7, "HSE06, relaxed": 4.4}, "range_in_decades": 2.4, "H's_rate_over_D's": 1.9}, "400 °C": {"prefactor_THz": 23.0, "log10_of_the_rate_per_second": {"r²SCAN": 6.8, "HSE06": 6.4, "DD-PBE0": 6.4, "HISS": 5.0, "HSE06, relaxed": 6.3}, "range_in_decades": 1.9, "H's_rate_over_D's": 1.7}}}, {"hop": "from H on metal to a hydroxyl", "saddles_on_the_way": 1, "H_moves_Å": [3.29], "film's_change": {"furthest_move": "In by 0.55 Å", "move_over_0.5_Å": "1 In", "bonds_made": "1 In–O"}, "saddle": {"its_unstable_mode_moves_most": "H", "hydrogen": [{"nearest_O_Å": 1.529, "its_metals": "In at 2.10 Å (5 O), In at 2.21 Å (4 O)", "Bader_charge_e": -0.09}], "atoms_within_3.5_Å_of_the_moving_H_xyz": "H 0.00 0.00 0.00; O -1.12 0.78 0.70; In 1.84 -0.05 1.01; In 0.46 -0.55 -2.09; O -2.16 -1.49 -0.24; O 1.04 1.55 -2.08; In -1.55 -0.63 2.30; O 1.48 2.14 1.18; In -2.65 0.74 -0.84; O 0.53 -0.29 2.86; In -0.47 2.82 0.78; O -1.45 0.17 -2.61; In -0.73 -3.24 -0.15; O -0.65 -2.71 1.83; O -1.90 2.77 -0.96", "imaginary_wavenumber_cm⁻¹": 1271}, "end": {"hydrogen_is": "a hydroxyl", "hydrogen": [{"nearest_O_Å": 0.979, "next_O_Å": 2.06, "between_those_O_Å": 2.94, "nearest_O's_metals": "In at 2.25 Å (6 O), In at 2.37 Å (6 O), In at 2.47 Å (6 O), In at 2.55 Å (7 O)", "Bader_charge_e": 0.58}], "trapped_electrons": {"of_the_highest_filled_level": "In with 4 O has 22% (and gains 0.64 e), In with 5 O has 15% (and gains 0.50 e)", "closest_of_those_metals": "In–In at 2.99 Å, against 3.85 in the perfect film"}}, "end_over_the_start_eV": {"r²SCAN": -0.09, "HSE06": -0.17, "DD-PBE0": -0.17, "HISS": -0.03, "HSE06, relaxed": -0.18}, "barrier_eV": {"r²SCAN": 1.21, "HSE06": 1.29, "DD-PBE0": 1.29, "HISS": 1.55, "HSE06, relaxed": 1.3}, "barrier's_range_across_methods": {"eV": 0.34, "percent_of_their_mean": 26}, "zero-point_change_eV": -0.06, "rates": {"100 °C": {"prefactor_THz": 30.0, "log10_of_the_rate_per_second": {"r²SCAN": -2.9, "HSE06": -3.9, "DD-PBE0": -4.0, "HISS": -7.5, "HSE06, relaxed": -4.1}, "range_in_decades": 4.6, "H's_rate_over_D's": 3.7}, "250 °C": {"prefactor_THz": 10.0, "log10_of_the_rate_per_second": {"r²SCAN": 1.4, "HSE06": 0.6, "DD-PBE0": 0.6, "HISS": -1.9, "HSE06, relaxed": 0.5}, "range_in_decades": 3.3, "H's_rate_over_D's": 2.1}, "400 °C": {"prefactor_THz": 7.0, "log10_of_the_rate_per_second": {"r²SCAN": 3.8, "HSE06": 3.2, "DD-PBE0": 3.2, "HISS": 1.2, "HSE06, relaxed": 3.1}, "range_in_decades": 2.6, "H's_rate_over_D's": 1.8}}}, {"hop": "from H on metal to a hydroxyl", "saddles_on_the_way": 1, "H_moves_Å": [2.36], "film's_change": {"furthest_move": "O by 0.45 Å", "bonds_broken": "1 In–O"}, "saddle": {"its_unstable_mode_moves_most": "H", "hydrogen": [{"nearest_O_Å": 1.532, "its_metals": "In at 1.96 Å (5 O), In at 2.05 Å (4 O)", "Bader_charge_e": -0.1}], "atoms_within_3.5_Å_of_the_moving_H_xyz": "H 0.00 0.00 0.00; O 1.14 1.00 0.25; In -0.33 -0.15 1.92; In -1.51 -0.53 -1.29; O -1.05 1.63 -1.37; In 2.76 0.16 -0.73; O -0.67 2.05 1.92; In 0.34 2.97 0.13; O 2.20 -1.60 -1.68; O -0.40 -0.53 -3.18; In 0.42 1.54 -2.86; O 0.23 -2.15 2.55; O 3.05 -0.67 1.22", "imaginary_wavenumber_cm⁻¹": 1248}, "end": {"hydrogen_is": "a hydroxyl", "hydrogen": [{"nearest_O_Å": 0.972, "next_O_Å": 2.37, "between_those_O_Å": 2.83, "nearest_O's_metals": "In at 2.11 Å (5 O), In at 2.15 Å (6 O), In at 2.49 Å (6 O)", "Bader_charge_e": 0.51}], "trapped_electrons": {"of_the_highest_filled_level": "In with 4 O has 17% (and gains 0.66 e), In with 4 O has 15% (and gains 0.52 e)", "closest_of_those_metals": "In–In at 3.10 Å, against 3.85 in the perfect film"}}, "end_over_the_start_eV": {"r²SCAN": -0.1, "HSE06": -0.28, "DD-PBE0": -0.27, "HISS": -0.26, "HSE06, relaxed": -0.28}, "barrier_eV": {"r²SCAN": 1.24, "HSE06": 1.25, "DD-PBE0": 1.25, "HISS": 1.42, "HSE06, relaxed": 1.25}, "barrier's_range_across_methods": {"eV": 0.18, "percent_of_their_mean": 14}, "zero-point_change_eV": -0.05, "rates": {"100 °C": {"prefactor_THz": 140.0, "log10_of_the_rate_per_second": {"r²SCAN": -2.6, "HSE06": -2.7, "DD-PBE0": -2.7, "HISS": -5.0, "HSE06, relaxed": -2.7}, "range_in_decades": 2.4, "H's_rate_over_D's": 3.4}, "250 °C": {"prefactor_THz": 58.0, "log10_of_the_rate_per_second": {"r²SCAN": 1.8, "HSE06": 1.8, "DD-PBE0": 1.7, "HISS": 0.1, "HSE06, relaxed": 1.8}, "range_in_decades": 1.7, "H's_rate_over_D's": 2.0}, "400 °C": {"prefactor_THz": 43.0, "log10_of_the_rate_per_second": {"r²SCAN": 4.4, "HSE06": 4.3, "DD-PBE0": 4.3, "HISS": 3.0, "HSE06, relaxed": 4.3}, "range_in_decades": 1.3, "H's_rate_over_D's": 1.7}}}]}], "note_on_the_runs": "A run of rough relaxations has up to four, with the time of all and the steps of the longest.", "run_times": ["rough r²SCAN relaxations of a search, in our DFT code, 9 runs (180 atoms): 377 to 589 s each on 8 vCPUs (AMD EPYC).", "rough r²SCAN bands, with their saddles and descents, in our DFT code, 24 runs (180 atoms): 530 to 2,050 s each on 8 vCPUs (AMD EPYC, Intel Xeon).", "r²SCAN saddle search and single point, in our DFT code, 3 runs (180 atoms): 322 to 508 s each on 8 vCPUs (AMD EPYC).", "single points in HSE06, DD-PBE0, HISS, with the search for lower states, in our DFT code, 6 runs (180 atoms): 46 to 52 s each on one H200.", "HSE06 saddle search and single point, in our DFT code, 3 runs (180 atoms): 30 to 41 s each on one H200.", "r²SCAN relaxation and single point, in our DFT code, 3 runs (180 atoms): 291 to 412 s each on 8 vCPUs (AMD EPYC).", "HSE06 relaxation and single point, in our DFT code, 3 runs (180 atoms): 21 to 29 s each on one H200.", "the whole cell's rough r²SCAN force constants, by finite differences, in our DFT code, 4 runs (180 atoms): 202 to 249 s each on one H200."]}